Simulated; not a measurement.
{"material": "P-31m SrSb₂O₆(11-20) on R3m MoS₂(0001)", "family": "junctions of semiconductors and insulators", "design": {"substrate": "MoS2 R3m", "film": "SrSb2O6", "fit": 1}, "method": "One abrupt interface between two stoichiometric slabs in vacuum, at 0 K, with the film strained to the substrate. Indices are on the axes of each space group's standard setting. Each crystal was relaxed beforehand in r²SCAN+rVV10 in VASP. The learned potential PET-MAD ranked its faces and endings, and with D3 chose the arrangement, and but for magnetic metals and some other magnets set the film's thinning and inner displacements and each slab's far face, which DFT holds as they are. r²SCAN+rVV10 in our DFT code (PAW, 480 eV, dipole correction) relaxed up to 6 Å on each side of the interface, and the same atoms of each slab alone, for up to three pairs of endings. The values are those of the pair with the highest work of separation less the cost of its two cuts, which is the potential's less what the bare slabs gain in DFT. Band edges are those of the unstrained bulk crystals in HSE06, plus any spin–orbit shift from r²SCAN in VASP, lined up by the atoms' potentials in each slab's middle, and followed to the interface along any field there.", "check_against_measurements": {"summary": "The valence offsets were compared with published measurements on 103 pairs, whatever face was measured, and the conduction offsets on 40, many of them derived from measured gaps. They were 0.91 and 0.93 eV off (root mean square). Half of the valence offsets were within 0.38 eV, but 19 missed by over 1 eV, and the worst by 3.9 eV. Sorted afterwards, those with a face that is said to be made neutral by a partly filled plane, or with a warning of a field, did no better than predicting no change, and those with a gap of over 6 eV were about 1.2 eV off. The work and the dipole are unchecked. About a fifth of the library was added after this comparison: most of its magnets, ordered alloys and semimetals, every crystal of over 24 atoms, and those with Pr, Nd or a noble gas.", "properties": {"valence offset": {"bar": "missed, with a mean error in a change of 0.92 eV, against a bar of 0.35 and 1.76 for predicting no change", "least_change_taken_as_resolved": "0.95 eV"}, "conduction offset": {"bar": "missed, with a mean error in a change of 0.70 eV, against a bar of 0.35 and 1.42 for predicting no change", "least_change_taken_as_resolved": "0.95 eV"}}}, "known_limit": "Our DFT code often warns that a k-mesh, which is shifted off Γ, lacks the crystal's symmetry. For 107 bulk crystals with that warning, the HSE06 gaps were within 0.1 eV of VASP's. Its effect on the slabs is untested.", "warnings": ["Nothing tests how far the two crystals would react in time, or whether this interface could be grown. Other faces, endings or oxygen contents can give very different values."], "substrate": {"formula": "MoS2", "space_group": "R3m", "lattice_lengths_A": [3.178, 3.178, 18.608], "face": "(0001)", "cells_in_the_ending": 1, "outer_planes_before_relaxing": "S, Mo at 1.6 Å", "on_the_relaxed_bare_face": "each element's outermost atom lies at a depth of 0.0 Å for S and 1.6 Å for Mo", "hse06_gap_eV": 1.41, "r2scan_rvv10_gap_without_spin_orbit_coupling_eV": 1.02, "spin_orbit_coupling_included": true, "bare_ionisation_energy_eV": 5.74, "bare_electron_affinity_eV": 4.33}, "film": {"formula": "SrSb2O6", "space_group": "P-31m", "lattice_lengths_A": [5.286, 5.286, 5.347], "face": "(11-20)", "cells_in_the_ending": 1, "outer_planes_before_relaxing": "O₂, O at 0.3 Å, SrSb₂ at 1.0 Å, O at 1.6 Å", "on_the_relaxed_bare_face": "each element's outermost atom lies at a depth of 0.0 Å for O, 1.0 Å for Sr and 1.1 Å for Sb", "note": "The lattice lengths are the unstrained crystal's, and the bare levels the strained film's.", "hse06_gap_eV": 4.86, "r2scan_rvv10_gap_without_spin_orbit_coupling_eV": 3.7, "spin_orbit_coupling_included": true, "bare_ionisation_energy_eV": 8.92, "bare_electron_affinity_eV": 4.07}, "fit": "1 cell of SrSb₂O₆(11-20) on 6 of MoS₂(0001), with [0001] along [10-10], in 52.5 Å² and 135 atoms; the film is strained by +4.1% and +2.9% in the plane and −2.6% along its normal", "values": {"valence_offset_eV": -2.9, "conduction_offset_eV": 0.54, "work_of_separation_J_per_m2": 0.34, "shortest_distance_across_A": 2.86, "interface_dipole_eV": 0.29, "alignment": "straddling (type I), with the lower conduction edge in MoS₂ and the higher valence edge in MoS₂"}, "standard_errors": {}, "definitions": {"valence_offset_eV": "The film's valence edge less the substrate's.", "conduction_offset_eV": "The film's conduction edge less the substrate's.", "work_of_separation_J_per_m2": "The energy to part the interface into two relaxed slabs, with the film still strained.", "shortest_distance_across_A": "The shortest distance between an atom of the substrate and one of the film.", "interface_dipole_eV": "How far joining raises the film's levels against the substrate's, from where a common vacuum level puts them."}, "search": ["the learned potential PET-MAD, with D3's dispersion, relaxed 32 placings, and has a work of separation of 0.42 J/m² for this one", "MoS₂ ends, before relaxing and in one cell of its face, in S, Mo at 1.6 Å", "SrSb₂O₆ ends, before relaxing and in one cell of its face, in O₂, O at 0.3 Å, SrSb₂ at 1.0 Å, O at 1.6 Å"], "other_endings": [], "bonding": "shortest distance across 2.86 Å (O–S, the film's atom first); contacts within 1.17 times their covalent radii and 0.7 Å of both atoms' shortest: none", "structure": {"cell_A": [[0.0, 5.504, 0.0], [-9.533, 0.0, 0.0], [0.0, 0.0, 56.0]], "symbols": "S Mo S S Mo S S Mo S S Mo S S Mo S S Mo S S Mo S S Mo S S Mo S S Mo S S Mo S S Mo S S Mo S S Mo S S Mo S S Mo S S Mo S S Mo S S Mo S S Mo S S Mo S S Mo S S Mo S S Mo S O O O Sr Sb Sb O O O O O O Sr Sb Sb O O O O O O Sr Sb Sb O O O O O O Sr Sb Sb O O O O O O Sr Sb Sb O O O O O O Sr Sb Sb O O O O O O Sr Sb Sb O O O", "substrate_atoms": 72, "positions_from_the_learned_potential_A": [[-4.77, 0.93, 7.39], [-4.77, 2.76, 8.95], [-4.77, 0.93, 10.5], [-6.36, 0.0, 13.54], [-6.36, 1.83, 15.09], [-6.36, 0.0, 16.65], [-6.36, 1.83, 19.74], [-4.77, 0.92, 21.3], [-6.36, 1.83, 22.85], [-4.76, 0.91, 25.86], [-4.75, 2.74, 27.43], [-4.74, 0.88, 28.95], [-6.36, 3.68, 7.39], [-6.36, 0.01, 8.95], [-6.36, 3.68, 10.5], [-7.94, 2.75, 13.54], [-7.94, 4.59, 15.09], [-7.94, 2.75, 16.65], [-7.94, 4.59, 19.74], [-6.36, 3.67, 21.3], [-7.94, 4.59, 22.85], [-6.35, 3.66, 25.87], [-6.35, 5.5, 27.41], [-6.35, 3.68, 28.97], [-1.59, 0.93, 7.39], [-1.59, 2.76, 8.95], [-1.59, 0.93, 10.5], [-3.18, 0.0, 13.54], [-3.18, 1.83, 15.09], [-3.18, 0.0, 16.65], [-3.18, 1.83, 19.74], [-1.59, 0.92, 21.3], [-3.18, 1.83, 22.85], [-1.59, 0.91, 25.86], [-1.6, 2.74, 27.43], [-1.61, 0.88, 28.95], [-3.18, 3.68, 7.39], [-3.18, 0.01, 8.95], [-3.18, 3.68, 10.5], [-4.77, 2.75, 13.54], [-4.77, 4.59, 15.09], [-4.77, 2.75, 16.65], [-4.77, 4.59, 19.74], [-3.18, 3.67, 21.3], [-4.77, 4.59, 22.85], [-3.18, 3.64, 25.85], [-3.18, 5.47, 27.39], [-3.18, 3.66, 28.98], [-7.95, 0.93, 7.39], [-7.95, 2.76, 8.95], [-7.95, 0.93, 10.5], [-0.0, 0.0, 13.54], [-0.0, 1.83, 15.09], [-9.53, 0.0, 16.65], [-0.0, 1.83, 19.74], [-7.94, 0.92, 21.3], [-9.53, 1.83, 22.85], [-7.94, 0.91, 25.86], [-7.94, 2.74, 27.42], [-7.94, 0.91, 28.97], [-0.0, 3.68, 7.39], [-0.0, 0.01, 8.95], [-0.0, 3.68, 10.5], [-1.59, 2.75, 13.54], [-1.59, 4.59, 15.09], [-1.59, 2.75, 16.65], [-1.59, 4.59, 19.74], [-0.0, 3.67, 21.3], [-1.59, 4.59, 22.85], [-0.0, 3.66, 25.87], [-9.53, 5.5, 27.41], [-9.53, 3.68, 28.97], [-6.07, 4.6, 48.61], [-0.32, 4.6, 48.6], [-3.19, 4.15, 47.81], [-7.96, 3.31, 47.62], [-1.63, 5.37, 47.54], [-4.76, 5.37, 47.54], [-3.19, 1.15, 47.39], [-0.37, 1.32, 46.74], [-6.01, 1.31, 46.74], [-1.34, 4.61, 45.77], [-5.05, 4.61, 45.77], [-7.96, 4.78, 45.63], [-3.19, 3.01, 45.14], [-6.39, 0.4, 45.01], [-9.53, 0.4, 45.01], [-7.96, 1.56, 44.47], [-5.0, 1.52, 44.07], [-1.39, 1.52, 44.07], [-6.15, 4.83, 43.36], [-0.23, 4.83, 43.36], [-3.19, 4.83, 43.04], [-7.96, 3.19, 42.41], [-1.64, 0.44, 42.41], [-4.75, 0.44, 42.41], [-3.2, 1.56, 41.78], [-0.24, 1.55, 41.46], [-6.16, 1.55, 41.46], [-1.38, 4.83, 40.78], [-5.0, 4.83, 40.78], [-7.96, 4.83, 40.46], [-3.2, 3.19, 39.84], [-6.4, 0.44, 39.83], [-9.52, 0.44, 39.84], [-7.96, 1.56, 39.21], [-5.01, 1.55, 38.89], [-1.39, 1.55, 38.89], [-6.15, 4.83, 38.21], [-0.23, 4.83, 38.21], [-3.19, 4.83, 37.89], [-7.96, 3.19, 37.26], [-1.64, 0.44, 37.26], [-4.75, 0.44, 37.26], [-3.2, 1.56, 36.63], [-0.16, 1.5, 36.38], [-6.24, 1.5, 36.38], [-1.38, 4.87, 35.59], [-5.01, 4.87, 35.59], [-7.96, 4.79, 35.11], [-3.19, 3.4, 34.58], [-6.4, 0.51, 34.67], [-9.52, 0.51, 34.67], [-7.96, 1.65, 34.1], [-5.02, 1.79, 33.96], [-1.37, 1.79, 33.97], [-6.02, 5.13, 32.92], [-0.37, 5.13, 32.92], [-3.19, 5.31, 32.29], [-7.96, 3.32, 32.25], [-1.63, 1.09, 32.16], [-4.76, 1.09, 32.16], [-3.19, 2.31, 31.88], [-0.26, 1.98, 31.26], [-6.12, 1.99, 31.25]], "relaxed_positions_A": [[-4.77, 0.93, 7.39], [-4.77, 2.76, 8.95], [-4.77, 0.93, 10.5], [-6.36, 0.0, 13.54], [-6.36, 1.83, 15.09], [-6.36, 0.0, 16.65], [-6.36, 1.83, 19.74], [-4.77, 0.92, 21.3], [-6.36, 1.83, 22.85], [-4.77, 0.91, 25.88], [-4.76, 2.74, 27.45], [-4.74, 0.88, 28.98], [-6.36, 3.68, 7.39], [-6.36, 0.01, 8.95], [-6.36, 3.68, 10.5], [-7.94, 2.75, 13.54], [-7.94, 4.59, 15.09], [-7.94, 2.75, 16.65], [-7.94, 4.59, 19.74], [-6.36, 3.67, 21.3], [-7.94, 4.59, 22.85], [-6.36, 3.65, 25.9], [-6.36, 5.49, 27.44], [-6.35, 3.67, 29.0], [-1.59, 0.93, 7.39], [-1.59, 2.76, 8.95], [-1.59, 0.93, 10.5], [-3.18, 0.0, 13.54], [-3.18, 1.83, 15.09], [-3.18, 0.0, 16.65], [-3.18, 1.83, 19.74], [-1.59, 0.92, 21.3], [-3.18, 1.83, 22.85], [-1.58, 0.91, 25.88], [-1.59, 2.74, 27.45], [-1.61, 0.88, 28.98], [-3.18, 3.68, 7.39], [-3.18, 0.01, 8.95], [-3.18, 3.68, 10.5], [-4.77, 2.75, 13.54], [-4.77, 4.59, 15.09], [-4.77, 2.75, 16.65], [-4.77, 4.59, 19.74], [-3.18, 3.67, 21.3], [-4.77, 4.59, 22.85], [-3.18, 3.63, 25.88], [-3.18, 5.47, 27.41], [-3.18, 3.66, 29.0], [-7.95, 0.93, 7.39], [-7.95, 2.76, 8.95], [-7.95, 0.93, 10.5], [0.0, 0.0, 13.54], [0.0, 1.83, 15.09], [-9.53, 0.0, 16.65], [0.0, 1.83, 19.74], [-7.94, 0.92, 21.3], [-9.53, 1.83, 22.85], [-7.94, 0.91, 25.89], [-7.94, 2.74, 27.45], [-7.94, 0.9, 29.0], [-0.0, 3.68, 7.39], [-0.0, 0.01, 8.95], [-0.0, 3.68, 10.5], [-1.59, 2.75, 13.54], [-1.59, 4.59, 15.09], [-1.59, 2.75, 16.65], [-1.59, 4.59, 19.74], [0.0, 3.67, 21.3], [-1.59, 4.59, 22.85], [0.0, 3.65, 25.9], [-9.53, 5.49, 27.44], [-9.53, 3.67, 29.0], [-6.07, 4.6, 48.62], [-0.31, 4.6, 48.61], [-3.19, 4.15, 47.82], [-7.95, 3.31, 47.63], [-1.62, 5.37, 47.55], [-4.75, 5.37, 47.55], [-3.19, 1.15, 47.4], [-0.37, 1.31, 46.75], [-6.01, 1.31, 46.75], [-1.33, 4.6, 45.78], [-5.04, 4.6, 45.78], [-7.96, 4.78, 45.64], [-3.19, 3.01, 45.15], [-6.39, 0.4, 45.02], [-9.52, 0.4, 45.02], [-7.95, 1.56, 44.48], [-5.0, 1.52, 44.08], [-1.38, 1.52, 44.08], [-6.14, 4.83, 43.37], [-0.23, 4.83, 43.37], [-3.19, 4.83, 43.05], [-7.96, 3.19, 42.42], [-1.63, 0.44, 42.42], [-4.75, 0.44, 42.42], [-3.19, 1.55, 41.79], [-0.24, 1.55, 41.47], [-6.15, 1.55, 41.47], [-1.38, 4.83, 40.79], [-4.99, 4.83, 40.79], [-7.95, 4.83, 40.47], [-3.19, 3.19, 39.85], [-6.4, 0.44, 39.84], [-9.52, 0.44, 39.85], [-7.96, 1.55, 39.22], [-5.01, 1.55, 38.9], [-1.39, 1.55, 38.9], [-6.14, 4.83, 38.22], [-0.23, 4.83, 38.22], [-3.19, 4.83, 37.9], [-7.96, 3.19, 37.27], [-1.63, 0.44, 37.27], [-4.75, 0.44, 37.27], [-3.19, 1.55, 36.64], [-0.15, 1.5, 36.4], [-6.23, 1.5, 36.4], [-1.37, 4.87, 35.61], [-5.01, 4.88, 35.61], [-7.96, 4.79, 35.12], [-3.19, 3.41, 34.59], [-6.4, 0.51, 34.7], [-9.52, 0.51, 34.7], [-7.96, 1.64, 34.13], [-5.03, 1.8, 34.0], [-1.36, 1.8, 34.0], [-6.0, 5.14, 32.95], [-0.38, 5.14, 32.95], [-3.19, 5.33, 32.29], [-7.96, 3.33, 32.28], [-1.63, 1.1, 32.2], [-4.75, 1.1, 32.2], [-3.19, 2.33, 31.98], [-0.27, 1.99, 31.29], [-6.11, 1.99, 31.29]], "largest_force_eV_per_A": 0.046}, "notes_on_the_results": {"warnings": ["In the slab of SrSb₂O₆, the elements' potentials have shifted from the bulk's by amounts that differ by 0.46 eV, and their mean places its edges."]}, "run_times": ["structure search with the learned potential PET-MAD and D3 (135 atoms): 242 s on 16 vCPUs (AMD EPYC).", "r²SCAN+rVV10 potentials and edges of a bulk crystal in our DFT code, 2 runs (3 to 9 atoms): 5 to 9 s each on 16 vCPUs (AMD EPYC).", "HSE06 band edges of a bulk crystal in our DFT code, 2 runs (3 to 9 atoms): 9 to 17 s each on 16 vCPUs (AMD EPYC).", "r²SCAN+rVV10 relaxation of a slab in our DFT code, 3 runs (63 to 135 atoms): 40 to 398 s each on 16 vCPUs (Intel Xeon).", "r²SCAN+rVV10 single point of a slab in our DFT code, 3 runs (63 to 135 atoms): 29 to 142 s each on 16 vCPUs (Intel Xeon)."]}